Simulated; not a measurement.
{"formula": "Ca4InGe3", "space_group": "Pmm2", "property": "Bader charges", "method": {"name": "r²SCAN, with Bader's analysis of the density", "program": "our DFT code", "known_error": "In our tests on over 100 crystals, our DFT code's and VASP's mean charges of an element differed by 0.01 e in the median, and by about 0.3 e at most, in perchlorates, where our DFT code's match a calculation with all the electrons."}, "notes": ["Sites are numbered by element in the order of the structure's list, and are given only where an element's atoms differ by 0.05 e or more.", "A Bader charge is not an oxidation state: in a salt it's usually smaller, and in an alloy it also counts how the atoms share the space.", "Our own script averages the atoms' charges, and gives any maximum of the density on a bond between two like atoms of a non-metal or metalloid to those atoms.", "Electrons between the atoms, as in an electride, count as an atom's unless the density has a maximum there."], "values": {"mean_charges_e": {"Ca": 1.36, "In": -1.14, "Ge": -1.43}, "charges_of_unlike_sites_e": {"Ge1": -1.34, "Ge2": -1.64, "Ge3": -1.31}, "mean_basin_volumes_Å3": {"Ca": 15.6, "In": 39.1, "Ge": 36.3}}, "structure": {"cell": {"a": 4.182, "b": 4.571, "c": 10.989}, "sites": [["Ca", "1a", 0, 0, 0], ["Ca", "1b", 0, 0.5, 0.4835], ["Ca", "1c", 0.5, 0, 0.2623], ["Ca", "1d", 0.5, 0.5, 0.7684], ["In", "1a", 0, 0, 0.7008], ["Ge", "1b", 0, 0.5, 0.2007], ["Ge", "1c", 0.5, 0, 0.5424], ["Ge", "1d", 0.5, 0.5, 0.0561]], "relaxed_in": "r²SCAN", "starting_structure": "a guess, made by putting other elements into a structure that a learned potential had relaxed, and scaling its cell"}, "ground_state": {"method": "r²SCAN", "program": "our DFT code", "energy_above_hull_meV_per_atom": 11, "magnetic_order": "none"}, "run_times": {"this_property": ["Our DFT code, r²SCAN single point with Bader charges (8 atoms, 432 k-points): 39 s on 4 vCPUs (AMD EPYC)."]}}